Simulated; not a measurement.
{"reaction": "RhF6 + AlCl3 → RhClF5 + AlCl2F", "what": "Exchange of ligands in the gas: F on Rh changes places with Cl on the Al of AlCl3.", "about": "One reaction of two uncharged molecules in the gas. The first is a precursor for atomic layer or chemical vapour deposition, a fragment of one or the product of its earlier exchanges, and the other a co-reactant, etchant, by-product or radical that it may meet. Such reactions run where doses overlap, and are only analogues of those on a surface. The reaction was listed by rule, so the same pair may react faster in another way, and its molecules may never have been made. Each is taken as a monomer, though some, such as BH3 and many of Al's, dimerise. Formulas show which atoms are joined, and no multiple bonds.", "method": {"program": "PySCF 2.15.1, in Gaussian basis sets with density fitting. Elements beyond Kr have scalar-relativistic core potentials, and lighter ones no relativity.", "search": "The learned potential OrbMol-v2 searched each molecule's shapes, conformers and spins. It sought the path from random guesses with the bonds half made, and by drawing the free molecules together, and followed each saddle down on both sides. Isomers of one complex are taken to interconvert freely.", "structures": "The lowest few forms of each molecule and the lowest path's saddles were relaxed in ωB97X-D3(BJ), in def2-TZVP with def2-SVP on C and H. So were that path's intermediates, and the reactants' complex and the deepest one where the potential binds them by over 34 kJ/mol, in one whole spin. That functional also gave the harmonic vibrations (by finite differences), the dipoles, the Mayer bond orders and the Hirshfeld charges, whose free atoms are spherical, spin-restricted Hartree–Fock ones.", "energies": "Single points on those structures in def2-TZVPD, with no counterpoise correction. ωB97M-V is the main method, and each molecule has the spin that is lowest in it. Open shells are unrestricted, and so is a singlet saddle, pair's complex or molecule with a partly filled d shell, where ωB97X-D3(BJ) finds that lower. Those states were tested for stability only in that functional, from which the others start. The d⁰ molecules of Cr, Ru and Os were tested too, unless a doubt says otherwise, but are taken as open shells only where all four functionals prefer that by 8 kJ/mol or more, since exact exchange favours it. Other singlet molecules are restricted and untested. r²SCAN has no exact exchange, and usually puts barriers too low. Spin–orbit coupling is left out, but for the levels of free O, OH and halogen atoms, which are from separate first-order PBE0 runs in our DFT code.", "CCSD(T)": "On restricted Hartree–Fock orbitals with a frozen core, in def2-TZVPP, plus MP2's change on going to def2-QZVPP. It isn't extrapolated to a complete basis. Transition metals' outer s and p shells, and the d shells of Ga to Br and In to I, are correlated in these valence bases with no counterpoise correction, which overbinds their saddles and complexes (by up to 26 kJ/mol, or 39%, in a few tests in MP2).", "thermal_terms": "Ideal gases at 1 bar, of rigid rotors with unscaled harmonic vibrations, each in one conformer. The entropy of modes under about 100 cm⁻¹ is damped by Grimme's formula. All the methods share these terms.", "rates": "Transition-state theory from the free reactants over each saddle, with Eckart's tunnelling. That is in series with their meeting, as hard spheres 5 Å across, and with the products' parting, by detailed balance with such a meeting (or for a single product, with its falling apart at kT/h). They're forward rates, in the limit of high pressure, with any complex in a steady state. An error of 10 kJ/mol changes one eightfold at 300 °C. The shared entropies' error can be tenfold too, and isn't in the spread."}, "known_errors": ["Against measurements on small molecules, ωB97M-V missed three of our five marks. Its reaction enthalpies are off by 7 kJ/mol on average (8%) in 27 cases with no transition metal, which passed, and by 20 (24%) in 14 with one, which missed. Its 16 rates of abstraction are off threefold on average, which passed. Its 12 other rates are off twentyfold, and their changes between like cases by 106%, which missed. The worst are its only two of transition metals: Ti(NMe2)4 with NH3 is ten million times too slow, for no known reason, and Fe(CO)4 with H2, which changes spin, 20,000 times too fast. Its 20 activation energies are off by 7 kJ/mol (42%), which missed. In that order CCSD(T), which lacks that Ti case, is off by 6%, 16%, elevenfold, eightfold and 21%. Four more cases have no calculated rate. Nearly all the rates are of silanes and germanes, and none is of Mo, W, Ru, Rh or Ir, nor of an exchange between centres, a silylation, an addition to an oxo or a transfer of O.", "In 47 random cases with a rate, most of them small, a separate search from other random starts gave one over ten times higher in 1 (2%), by 300,000 times, and over ten times lower in 2.", "DFT refines only the potential's lowest saddle for a stage, unless that fails. "], "molecules": {"RhF6": {"spin": "quartet", "reacting_bonds": ["Rh–F 1.81 Å, order 0.90"], "charges_e": ["Rh +1.05"], "dipole_D": 0.0, "symmetry_number": 24}, "AlCl3": {"spin": "singlet", "reacting_bonds": ["Al–Cl 2.07 Å, order 1.27"], "charges_e": ["Al +0.54"], "dipole_D": 0.0, "symmetry_number": 6}, "RhClF5": {"spin": "quartet", "other_spins_over_it_kJ_mol": {"doublet, as one determinant that mixes spins (⟨S²⟩ is 1.76 in ωB97M-V), so the pure spin's gap can be far from this": {"ωB97M-V": 2.3, "PW6B95-D3(BJ)": 16.0, "PBE0-D3(BJ)": 20.1, "r²SCAN-D4": 46.4}}, "reacting_bonds": ["Rh–Cl 2.37 Å, order 0.64"], "charges_e": ["Rh +0.86"], "dipole_D": 4.45, "symmetry_number": 4}, "AlCl2F": {"spin": "singlet", "reacting_bonds": ["Al–F 1.64 Å, order 1.15"], "charges_e": ["Al +0.64"], "dipole_D": 0.42, "symmetry_number": 2}}, "reaction_enthalpy_at_298_K_kJ_mol": {"ωB97M-V": -76.7, "PW6B95-D3(BJ)": -70.8, "PBE0-D3(BJ)": -57.8, "r²SCAN-D4": -53.3, "CCSD(T)": -70.7, "range": "23.4 kJ/mol, 36% of their mean size", "signs": "agree"}, "of_which_zero_point_kJ_mol": -3.3, "reaction_entropy_at_298_K_J_mol_K": 37.0, "ωB97M-V_reaction_free_energy_at_1_bar_kJ_mol": {"100 °C": -90.3, "200 °C": -93.9, "300 °C": -97.4, "400 °C": -101.0}, "paths": [{"whole_spin": "quartet", "tries": 192, "path": "The lowest found. A lower one may exist.", "stages": [{"saddle_between": "the reactants' complex and an intermediate that of the reacting bonds has only the old Rh–F and the new Al–F, by descents in DFT", "imaginary_mode_cm-1": "32i", "enthalpy_over_the_free_reactants_at_298_K_kJ_mol": {"ωB97M-V": -253.1, "PW6B95-D3(BJ)": -229.4, "PBE0-D3(BJ)": -177.7, "r²SCAN-D4": -75.4, "range": "177.7 kJ/mol, 97% of their mean size", "signs": "agree"}, "of_which_zero_point_kJ_mol": -1.4, "entropy_at_298_K_J_mol_K": -132.0, "parting": ["Rh–F 2.22 Å, order 0.26", "Al–Cl 3.82 Å, order 0.05"], "forming": ["Rh–Cl 4.05 Å, order 0.00", "Al–F 1.74 Å, order 0.81"], "other_bonds_between_the_two": ["F–Al 1.78 Å, order 0.69", "F–Al 1.80 Å, order 0.67"], "charge_on_the_first_reactants_atoms_e": -0.52, "spin_on_them": 1.01, "structure_Å": "Rh 0.00 0.00 0.00; F 1.03 -0.45 -1.74; F -0.75 -0.02 1.64; F 0.12 1.79 -0.20; F -1.67 -0.01 -0.80; F 0.28 -2.03 -0.10; F 2.10 -0.48 0.53; Al 1.91 -1.64 -0.74; Cl 2.76 -3.66 -0.56; Cl -1.07 -2.57 -2.94; Cl 3.77 -1.74 -1.96"}, {"saddle_between": "an intermediate that of the reacting bonds has only the old Rh–F and the new Al–F and the products' complex, by descents in DFT", "imaginary_mode_cm-1": "143i", "enthalpy_over_the_free_reactants_at_298_K_kJ_mol": {"ωB97M-V": -166.6, "PW6B95-D3(BJ)": -164.1, "PBE0-D3(BJ)": -128.9, "r²SCAN-D4": -88.6, "range": "78.0 kJ/mol, 57% of their mean size", "signs": "agree"}, "of_which_zero_point_kJ_mol": 1.8, "entropy_at_298_K_J_mol_K": -153.3, "parting": ["Rh–F 2.29 Å, order 0.28", "Al–Cl 3.44 Å, order 0.02"], "forming": ["Rh–Cl 2.99 Å, order 0.37", "Al–F 1.72 Å, order 0.80"], "other_bonds_between_the_two": ["F–Al 1.78 Å, order 0.64"], "charge_on_the_first_reactants_atoms_e": -0.19, "spin_on_them": 1.91, "structure_Å": "Rh 0.00 0.00 0.00; F -0.74 1.20 1.48; F 0.73 -1.00 -1.32; F 0.08 -1.36 1.19; F -0.41 1.40 -1.06; F 1.61 0.51 1.56; F -1.63 -0.63 -0.49; Al 0.77 1.88 2.16; Cl 2.37 1.60 -0.87; Cl 1.39 3.44 0.83; Cl 0.67 2.28 4.18"}], "lowest_complexes_found": [{"what": "the products' complex", "enthalpy_over_the_free_reactants_at_298_K_kJ_mol": {"ωB97M-V": -288.8, "PW6B95-D3(BJ)": -284.2, "PBE0-D3(BJ)": -258.7, "r²SCAN-D4": -204.4, "range": "84.4 kJ/mol, 33% of their mean size", "signs": "agree"}, "entropy_at_298_K_J_mol_K": -137.3, "parting": ["Rh–F 4.13 Å, order 0.00", "Al–Cl 2.40 Å, order 0.48"], "forming": ["Rh–Cl 2.31 Å, order 0.83", "Al–F 1.64 Å, order 1.17"], "other_bonds_between_the_two": ["F–Al 1.77 Å, order 0.67"], "charge_on_the_first_reactants_atoms_e": -0.37, "spin_on_them": 1.98}, {"what": "the reactants' complex", "enthalpy_over_the_free_reactants_at_298_K_kJ_mol": {"ωB97M-V": -260.0, "PW6B95-D3(BJ)": -249.5, "PBE0-D3(BJ)": -223.7, "r²SCAN-D4": -174.6, "range": "85.4 kJ/mol, 38% of their mean size", "signs": "agree"}, "entropy_at_298_K_J_mol_K": -142.6, "parting": ["Rh–F 2.01 Å, order 0.41", "Al–Cl 2.20 Å, order 0.82"], "forming": ["Rh–Cl 4.32 Å, order 0.00", "Al–F 1.81 Å, order 0.61"], "other_bonds_between_the_two": ["F–Al 1.87 Å, order 0.55"], "charge_on_the_first_reactants_atoms_e": -0.14, "spin_on_them": 1.99}, {"what": "an intermediate that of the reacting bonds has only the old Rh–F and the new Al–F", "enthalpy_over_the_free_reactants_at_298_K_kJ_mol": {"ωB97M-V": -254.1, "PW6B95-D3(BJ)": -231.2, "PBE0-D3(BJ)": -179.0, "r²SCAN-D4": -80.7, "range": "173.4 kJ/mol, 93% of their mean size", "signs": "agree"}, "entropy_at_298_K_J_mol_K": -120.7, "parting": ["Rh–F 2.18 Å, order 0.27", "Al–Cl 4.30 Å, order 0.00"], "forming": ["Rh–Cl 3.77 Å, order 0.02", "Al–F 1.74 Å, order 0.80"], "other_bonds_between_the_two": ["F–Al 1.79 Å, order 0.69", "F–Al 1.78 Å, order 0.69"], "charge_on_the_first_reactants_atoms_e": -0.49, "spin_on_them": 1.04}]}], "rates": {"°C": [100, 200, 300, 400], "log10_rate_constant_cm3_per_molecule_and_s": {"ωB97M-V": [-9.6, -9.6, -9.5, -9.5], "PW6B95-D3(BJ)": [-9.6, -9.6, -9.5, -9.5], "PBE0-D3(BJ)": [-9.6, -9.6, -9.5, -9.5], "r²SCAN-D4": [-9.6, -9.6, -9.5, -9.5], "range": [0.0, 0.0, 0.0, 0.0]}, "ωB97M-V_log10_chance_per_collision": [0.0, 0.0, 0.0, 0.0], "ωB97M-V_limited_at_300_°C_by": "the reactants' meeting, so this is only a ceiling, and the need to line up can make the real rate far lower", "ωB97M-V_tunnelling_factor_at_the_highest_saddle": [1.0, 1.0, 1.0, 1.0]}, "doubts": ["Some of these results are doubtful; see the notes after them."], "notes_on_the_results": {"doubts": ["DFT didn't confirm the potential's lowest saddle for a stage of the quartet path, so the one given is from its next, which was up to 39 kJ/mol higher.", "Its highest saddle lies below the free reactants in electronic energy, where transition-state theory overstates the rate. No barrier was sought on the way into the complex before it.", "At 100 °C and 1 bar a complex's free energy in ωB97M-V is 146 kJ/mol under both the free reactants' and the products'. So once collisions have cooled it the pair can be held there, and the products may come far more slowly than this rate, which counts only free reactants."]}, "run_times": ["search over shapes, conformers and spins, with the learned potential OrbMol-v2, 4 runs (4 to 7 atoms): 13 to 31 s each on 4 vCPUs (AMD EPYC, Intel Xeon).", "ωB97X-D3(BJ) relaxations and vibrations, and single points in four functionals, in PySCF, 2 runs (7 atoms): 7,872 to 8,030 s each on 16 vCPUs (AMD EPYC).", "ωB97X-D3(BJ) relaxations and vibrations, and single points in four functionals, in PySCF, 2 runs (4 atoms): 68 to 91 s each on 4 vCPUs (AMD EPYC).", "search for a reaction's path, with the learned potential OrbMol-v2, 2 runs (11 atoms): 335 to 456 s each on 16 vCPUs (AMD EPYC).", "ωB97X-D3(BJ) saddle search and vibrations, and single points in four functionals, in PySCF, 2 runs (11 atoms): 6,092 to 14,499 s each on 16 vCPUs (AMD EPYC).", "ωB97X-D3(BJ) relaxation of a complex, its vibrations, and single points in four functionals, in PySCF, 3 runs (11 atoms): 3,643 to 4,129 s each on 16 vCPUs (AMD EPYC).", "CCSD(T) in a triple-zeta basis, and MP2 in that and a quadruple-zeta one, in PySCF, 2 runs (7 atoms): 4,445 to 7,225 s each on 16 vCPUs (AMD EPYC, Intel Xeon).", "CCSD(T) in a triple-zeta basis, and MP2 in that and a quadruple-zeta one, in PySCF, 2 runs (4 atoms): 62 to 81 s each on 4 vCPUs (AMD EPYC).", "search for forms with the ligands in other places, with the learned potential OrbMol-v2 (7 atoms): 11 s on 4 vCPUs (Intel Xeon)."]}